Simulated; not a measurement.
{"formula": "YPt5Ge", "space_group": "P4/mmm", "property": "orbital make-up of the electronic states", "method": {"name": "r²SCAN, with Löwdin's projections of the states", "program": "our DFT code", "known_error": "In our tests on 61 crystals, our DFT code and VASP agreed within 0.05 eV on a centre and 1 point on a share nine times in ten, but another choice of orbitals often changes a share by 10 to 60% of itself, and typically moves a centre by 0.1 eV, or by 0.3 for an early metal's d and 0.7 for a metal's p."}, "notes": ["Our DFT code projects the states on free atoms' orbitals, made orthogonal by Löwdin's method, and our own script averages over energy, so counts and shares are approximate.", "A shell's centre is the mean energy of the middle 80% of its filled states, over all its element's atoms, and its marks are the means around their 10% and 90% points. Its count includes its share of the bonds, so a formally empty shell has one too.", "Energies are from the Fermi level, and states are counted down to −12 eV, or −17 for Y 4d, Ge 4s and Ge 4p. A shell may have gaps between its marks, so its centre is a mean and needn't be a level. Weight in a distant band can pull a mark far out, and the centre too.", "Densities of states are of both spins, and are converged to about 5%, except beside narrow peaks and in dips. Those at the Fermi level are averaged over about 0.1 eV, so beside a steep edge they take in its tail.", "The rest of the states lies in shells that aren't named, such as most elements' outer s, or in no orbital, as between the atoms. Most metals' empty p shells aren't projected on, so their neighbours' counts and shares take in part of that weight.", "The d shell of Y is wide enough to take in part of the neighbours' states, so its weight in the filled states and at the Fermi level can be too high.", "These states are calculated without spin–orbit coupling, which would split Pt 5d."], "values": {"filled_shells": {"Y 4d": {"electrons_per_atom": 2.2, "centre_eV": -3.28, "lower_mark_eV": -5.6, "upper_mark_eV": -0.9}, "Pt 5d": {"electrons_per_atom": 9.0, "centre_eV": -3.1, "lower_mark_eV": -5.2, "upper_mark_eV": -1.2}, "Ge 4s": {"electrons_per_atom": 1.4, "centre_eV": -9.92, "lower_mark_eV": -11.2, "upper_mark_eV": -3.2}, "Ge 4p": {"electrons_per_atom": 2.8, "centre_eV": -4.77, "lower_mark_eV": -6.9, "upper_mark_eV": -1.2}}, "states_at_the_fermi_level_per_eV_per_atom": 0.23, "mean_states_per_eV_per_atom_in_ranges_from_the_fermi_level": {"−1.5 to 0 eV": 0.77, "−0.3 to 0 eV": 0.33, "0 to 0.3 eV": 0.22, "0 to 1.5 eV": 0.23}, "shares_at_the_fermi_level_percent": {"Pt 5d": 61, "Ge 4p": 8, "Y 4d": 7, "Ge 4s": 2, "the rest": 23}, "states_at_the_fermi_level_per_eV_per_atom_of_its_element": {"Y 4d": 0.11, "Pt 5d": 0.19, "Ge 4s": 0.031, "Ge 4p": 0.12}}, "structure": {"cell": {"a": 4.042, "c": 7.251}, "sites": [["Y", "1a", 0, 0, 0], ["Pt", "1c", 0.5, 0.5, 0], ["Pt", "4i", 0, 0.5, 0.2911], ["Ge", "1d", 0.5, 0.5, 0.5]], "relaxed_in": "r²SCAN", "starting_structure": "a guess, made by putting other elements into another crystal's structure, and relaxing or resizing it with learned potentials"}, "ground_state": {"method": "r²SCAN", "program": "our DFT code", "energy_above_hull_meV_per_atom": 0, "magnetic_order": "none"}, "notes_on_the_results": {"notes": ["Within 1.5 eV of the Fermi level the density of states, per eV and atom and averaged over about 0.1 eV, is highest (1.39) at the lower end of that range. Within 1.5 eV of the Fermi level it is lowest (0.089) at +0.60 eV."]}, "run_times": {"this_property": ["Our DFT code, r²SCAN single point with density of states (7 atoms, 405 k-points, 2,304-point k-mesh for the density of states): 33 s on 4 vCPUs (AMD EPYC)."]}}